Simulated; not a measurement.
{"material": "Cmcm BaPd(010) on C2/m Sc₂Si₂O₇(010)", "family": "metals on semiconductors and insulators", "design": {"substrate": "Sc2Si2O7", "film": "BaPd", "fit": 1}, "method": "One abrupt interface between two stoichiometric slabs in vacuum, at 0 K, with the film strained to the substrate. Indices are on the axes of each space group's standard setting. Each crystal was relaxed beforehand in r²SCAN+rVV10 in VASP. The learned potential PET-MAD ranked its faces and endings, and with D3 chose the arrangement, and but for magnetic metals and some other magnets set the film's thinning and inner displacements and each slab's far face, which DFT holds as they are. r²SCAN+rVV10 in our DFT code (PAW, 480 eV, dipole correction) relaxed up to 6 Å on each side of the interface, and the same atoms of each slab alone, for up to three pairs of endings. The values are those of the pair with the highest work of separation less the cost of its two cuts, which is the potential's less what the bare slabs gain in DFT. Band edges are those of the unstrained bulk crystals in HSE06, plus any spin–orbit shift from r²SCAN in VASP, lined up by the atoms' potentials in each slab's middle, and followed to the interface along any field there.", "check_against_measurements": {"summary": "The barriers were compared with published measurements on 249 pairs, whatever face was measured and with a pair's two barriers related by its measured gap, and were 0.45 eV off for electrons and 0.53 for holes (root mean square), with the largest misses on wide gaps. Their differences between two substrates under one metal beat predicting none, though for electrons only narrowly without the gaps of over 5 eV, but those between two metals on one substrate didn't: they were 0.44 eV off against 0.38, though 70% of those measured at 0.2 eV or more had the right sign. The works were compared with those of 62 pairs, mostly from liquid drops on ceramics or glass and then raised by 28% (the median by which the solid metals' calculated surface energies exceed their liquids' measured surface tensions), and were 0.76 J/m² too high on average, most of all on nitrides, SiC and diamond, and their differences were worse than predicting none (1.04 against 0.54 J/m²). The dipole is unchecked. Where two metals' barriers were calculated to differ by 0.65 eV or more, the measured difference was typically a third of that, so a ranking of metals is the calculation's, and may not hold in real contacts. The 25 electron barriers that were calculated at 0.6 eV or less, with 1.5 eV or more for holes, were 0.5 eV too low on average. About a fifth of the library was added after this comparison: most of its magnets, ordered alloys and semimetals, every crystal of over 24 atoms, and those with Pr, Nd or a noble gas. Eleven electron barriers with those metals, seven of them Cr's, were then 0.77 eV off, or 0.43 without Cr on BN, which was 2.2 eV too low. Three more were stopped unfinished.", "properties": {"electron barrier": {"bar": "missed, with an error in a change of substrate of 0.63 eV, against a bar of 0.40 and 1.31 for predicting no change", "least_change_taken_as_resolved": "0.65 eV"}, "hole barrier": {"bar": "missed, with an error in a change of substrate of 0.80 eV, against a bar of 0.40 and 1.71 for predicting no change", "least_change_taken_as_resolved": "0.8 eV"}}, "failed": {"a barrier's change between two metals on one substrate": "an error of 0.44 eV, against a bar of 0.40 and 0.38 for predicting no change", "work of separation": "an error in a change of 1.04 J/m², against a bar of 0.45 and 0.54 for predicting no change"}}, "known_limit": "Against measurements of liquid metals on crystals with a gap, this method's works of separation did worse than predicting no change. They are those of ideal, clean faces, and can be many times the measured ones, above all on diamond, SiC and nitrides.", "warnings": ["Nothing tests how far the two crystals would react in time, or whether this interface could be grown. Other faces, endings or oxygen contents can give very different values."], "substrate": {"formula": "Sc2Si2O7", "space_group": "C2/m", "lattice_lengths_A": [6.513, 8.496, 4.681], "face": "(010)", "cells_in_the_ending": 1, "outer_planes_before_relaxing": "ScO₂, Si₂O₃ at 1.6 Å, ScO₂ at 3.1 Å", "on_the_relaxed_bare_face": "each element's outermost atom lies at a depth of 0.0 Å for O, 0.1 Å for Sc and 1.3 Å for Si", "hse06_gap_eV": 6.39, "r2scan_rvv10_gap_without_spin_orbit_coupling_eV": 4.94, "spin_orbit_coupling_included": false, "bare_ionisation_energy_eV": 7.28, "bare_electron_affinity_eV": 0.9}, "film": {"formula": "BaPd", "space_group": "Cmcm", "lattice_lengths_A": [4.395, 11.812, 4.611], "face": "(010)", "cells_in_the_ending": 1, "outer_planes_before_relaxing": "Ba, Pd at 0.8 Å, Pd at 2.5 Å", "on_the_relaxed_bare_face": "each element's outermost atom lies at a depth of 0.0 Å for Ba and 1.0 Å for Pd", "note": "The lattice lengths are the unstrained crystal's, and the bare levels the strained film's.", "bare_work_function_eV": 2.12}, "fit": "6 cells of BaPd(010) on 4 of Sc₂Si₂O₇(010), with [10-2] along [102], in 119.0 Å² and 268 atoms; the film is strained by −0.5% and −1.7% in the plane and +1.6% along its normal", "values": {"electron_barrier_eV": 1.51, "hole_barrier_eV": 4.87, "work_of_separation_J_per_m2": 1.18, "shortest_distance_across_A": 2.61, "interface_dipole_eV": -0.29}, "standard_errors": {}, "definitions": {"electron_barrier_eV": "The substrate's conduction edge less the Fermi level.", "hole_barrier_eV": "The Fermi level less the substrate's valence edge.", "work_of_separation_J_per_m2": "The energy to part the interface into two relaxed slabs, with the film still strained.", "shortest_distance_across_A": "The shortest distance between an atom of the substrate and one of the film.", "interface_dipole_eV": "How far joining raises the film's levels against the substrate's, from where a common vacuum level puts them."}, "search": ["the learned potential PET-MAD, with D3's dispersion, relaxed 32 placings, and has a work of separation of 1.29 J/m² for this one", "Sc₂Si₂O₇ ends, before relaxing and in one cell of its face, in ScO₂, Si₂O₃ at 1.6 Å, ScO₂ at 3.1 Å", "BaPd ends, before relaxing and in one cell of its face, in Ba, Pd at 0.8 Å, Pd at 2.5 Å"], "other_endings": [], "bonding": "shortest distance across 2.61 Å (Ba–O, the film's atom first); contacts within 1.17 times their covalent radii and 0.7 Å of both atoms' shortest: Ba–O 8.4 per nm² at 2.61–3.05 Å, Pd–Sc 3.4 per nm² at 2.71–2.91 Å, Ba–Sc 1.7 per nm² at 3.45 Å", "structure": {"cell_A": [[7.929, 6.353, 0.0], [-10.795, 6.353, 0.0], [0.0, 0.0, 44.8]], "symbols": "Sc O O Si Si O O O O O Sc Sc O O Si Si O O O O O Sc Sc O O Si Si O O O O O Sc Sc O O Si Si O O O O O Sc Sc O O Si Si O O O O O Sc Sc O O Si Si O O O O O Sc Sc O O Si Si O O O O O Sc Sc O O Si Si O O O O O Sc Sc O O Si Si O O O O O Sc Sc O O Si Si O O O O O Sc Sc O O Si Si O O O O O Sc Sc O O Si Si O O O O O Sc Sc O O Si Si O O O O O Sc Sc O O Si Si O O O O O Sc Sc O O Si Si O O O O O Sc Sc O O Si Si O O O O O Sc Sc O O Si Si O O O O O Sc Sc O O Si Si O O O O O Sc Sc O O Si Si O O O O O Sc Sc O O Si Si O O O O O Sc Ba Pd Pd Ba Ba Pd Pd Ba Ba Pd Pd Ba Ba Pd Pd Ba Ba Pd Pd Ba Ba Pd Pd Ba Ba Pd Pd Ba Ba Pd Pd Ba Ba Pd Pd Ba Ba Pd Pd Ba Ba Pd Pd Ba Ba Pd Pd Ba", "substrate_atoms": 220, "positions_from_the_learned_potential_A": [[3.96, 3.18, 6.83], [-5.4, 8.11, 6.74], [-3.58, 10.95, 6.74], [-4.42, 11.31, 8.07], [-4.56, 7.75, 8.07], [-3.77, 6.35, 7.93], [-5.71, 10.28, 8.27], [-3.27, 8.78, 8.27], [-3.52, 11.27, 9.44], [-5.46, 7.79, 9.44], [3.96, 3.18, 9.85], [-6.11, 6.35, 10.78], [4.61, 4.68, 11.1], [-2.8, 8.03, 11.1], [-3.74, 8.11, 12.42], [5.56, 4.6, 12.42], [-4.49, 9.53, 12.42], [-4.96, 7.03, 12.42], [6.77, 5.68, 12.42], [-2.81, 8.03, 13.77], [4.63, 4.68, 13.77], [-6.11, 6.35, 14.04], [-6.83, 9.53, 15.05], [-5.45, 7.85, 15.33], [-3.53, 11.2, 15.33], [-4.46, 11.28, 16.67], [-4.52, 7.78, 16.67], [-3.77, 6.35, 16.67], [-5.68, 10.2, 16.67], [-3.3, 8.86, 16.67], [-3.53, 11.2, 18.01], [-5.45, 7.85, 18.01], [-6.83, 9.53, 18.29], [-6.11, 6.35, 19.3], [4.63, 4.68, 19.58], [-2.81, 8.03, 19.58], [-3.74, 8.11, 20.92], [5.56, 4.6, 20.92], [-4.49, 9.53, 20.92], [-4.96, 7.03, 20.92], [6.77, 5.68, 20.92], [-2.84, 8.04, 22.28], [4.65, 4.67, 22.28], [-6.12, 6.35, 22.53], [-6.81, 9.5, 23.51], [-5.52, 7.75, 24.0], [-3.46, 11.3, 24.0], [-4.35, 11.27, 25.36], [-4.63, 7.78, 25.37], [-3.94, 6.32, 25.67], [-5.71, 10.38, 25.1], [-3.27, 8.68, 25.11], [-3.57, 10.8, 26.72], [-5.42, 8.26, 26.71], [3.88, 3.47, 26.61], [-0.72, 3.18, 6.83], [0.71, 1.76, 6.74], [2.53, 4.6, 6.74], [1.69, 4.95, 8.07], [1.56, 1.4, 8.07], [-8.45, 6.35, 7.93], [0.4, 3.93, 8.27], [2.84, 2.42, 8.27], [2.59, 4.91, 9.44], [0.65, 1.44, 9.44], [-0.72, 3.18, 9.85], [-0.0, 0.0, 10.78], [-0.07, 4.68, 11.1], [-7.48, 8.03, 11.1], [-8.42, 8.11, 12.42], [0.87, 4.6, 12.42], [1.62, 3.18, 12.42], [-9.64, 7.03, 12.42], [2.09, 5.68, 12.42], [-7.49, 8.03, 13.77], [-0.05, 4.68, 13.77], [0.0, 0.0, 14.04], [-0.72, 3.18, 15.05], [0.66, 1.5, 15.33], [2.59, 4.85, 15.33], [1.66, 4.93, 16.67], [1.59, 1.42, 16.67], [-8.45, 6.35, 16.67], [0.44, 3.85, 16.67], [2.81, 2.5, 16.67], [2.59, 4.85, 18.01], [0.66, 1.5, 18.01], [-0.72, 3.18, 18.29], [0.0, 0.0, 19.3], [-0.05, 4.68, 19.58], [-7.49, 8.03, 19.58], [-8.42, 8.11, 20.92], [0.87, 4.6, 20.92], [1.62, 3.18, 20.92], [-9.64, 7.03, 20.92], [2.09, 5.68, 20.92], [-7.48, 8.02, 22.27], [-0.08, 4.67, 22.26], [-10.79, 6.36, 22.53], [-0.73, 3.17, 23.49], [0.68, 1.47, 23.88], [2.58, 4.75, 23.74], [1.63, 4.93, 25.04], [1.58, 1.42, 25.24], [-8.44, 6.36, 25.4], [0.36, 3.91, 25.09], [2.83, 2.49, 25.18], [2.41, 4.9, 26.45], [0.7, 1.7, 26.58], [-0.75, 3.24, 26.64], [-2.15, 9.53, 6.83], [-0.72, 8.11, 6.74], [-6.83, 4.6, 6.74], [-7.67, 4.95, 8.07], [0.12, 7.75, 8.07], [0.91, 6.35, 7.93], [-1.03, 10.28, 8.27], [1.41, 8.78, 8.27], [-6.77, 4.91, 9.44], [-0.78, 7.79, 9.44], [-2.15, 9.53, 9.85], [-1.43, 6.35, 10.78], [-1.5, 11.03, 11.1], [1.88, 8.03, 11.1], [0.94, 8.11, 12.42], [-0.56, 10.95, 12.42], [0.19, 9.53, 12.42], [-0.28, 7.03, 12.42], [-7.27, 5.68, 12.42], [1.87, 8.03, 13.77], [-1.49, 11.03, 13.77], [-1.43, 6.35, 14.04], [-2.15, 9.53, 15.05], [-0.77, 7.85, 15.33], [-6.78, 4.85, 15.33], [-7.7, 4.93, 16.67], [0.16, 7.78, 16.67], [0.91, 6.35, 16.67], [-0.99, 10.2, 16.67], [1.38, 8.86, 16.67], [-6.78, 4.85, 18.01], [-0.77, 7.85, 18.01], [-2.15, 9.53, 18.29], [-1.43, 6.35, 19.3], [-1.49, 11.03, 19.58], [1.87, 8.03, 19.58], [0.94, 8.11, 20.92], [-0.56, 10.95, 20.92], [0.19, 9.53, 20.92], [-0.28, 7.03, 20.92], [-7.27, 5.68, 20.92], [1.9, 8.04, 22.26], [-1.5, 11.03, 22.27], [-1.44, 6.39, 22.5], [-2.17, 9.56, 23.51], [-0.77, 7.96, 23.74], [-6.78, 4.88, 23.89], [-7.68, 4.93, 25.25], [0.18, 7.78, 25.04], [0.9, 6.35, 24.9], [-1.01, 10.22, 25.19], [1.46, 8.79, 25.08], [-6.81, 4.64, 26.6], [-0.6, 7.83, 26.46], [-2.07, 9.25, 26.62], [2.53, 9.53, 6.83], [3.96, 8.11, 6.74], [-2.15, 4.6, 6.74], [-2.99, 4.95, 8.07], [4.81, 7.75, 8.07], [5.59, 6.35, 7.93], [-4.28, 3.93, 8.27], [-1.84, 2.42, 8.27], [-2.09, 4.91, 9.44], [3.9, 7.79, 9.44], [-5.4, 3.18, 9.85], [3.25, 6.35, 10.78], [-4.75, 4.68, 11.1], [-1.37, 1.67, 11.1], [-2.31, 1.75, 12.42], [-3.81, 4.6, 12.42], [-3.06, 3.18, 12.42], [4.4, 7.03, 12.42], [-2.59, 5.68, 12.42], [-1.38, 1.67, 13.77], [-4.74, 4.68, 13.77], [3.25, 6.35, 14.04], [-5.4, 3.18, 15.05], [3.91, 7.85, 15.33], [-2.1, 4.85, 15.33], [-3.02, 4.93, 16.67], [4.84, 7.78, 16.67], [5.59, 6.35, 16.67], [-4.24, 3.85, 16.67], [-1.87, 2.5, 16.67], [-2.1, 4.85, 18.01], [3.91, 7.85, 18.01], [-5.4, 3.18, 18.29], [3.25, 6.35, 19.3], [-4.74, 4.68, 19.58], [-1.38, 1.67, 19.58], [-2.31, 1.75, 20.92], [-3.81, 4.6, 20.92], [-3.06, 3.18, 20.92], [4.4, 7.03, 20.92], [-2.59, 5.68, 20.92], [-1.38, 1.67, 22.27], [-4.74, 4.69, 22.27], [3.26, 6.32, 22.5], [-5.38, 3.18, 23.49], [3.97, 7.66, 23.9], [-2.16, 5.05, 23.9], [-3.06, 5.0, 25.24], [4.88, 7.7, 25.23], [5.76, 6.38, 25.66], [-4.26, 3.89, 25.09], [-1.85, 2.46, 25.09], [-2.16, 4.72, 26.56], [3.98, 7.98, 26.56], [2.57, 9.45, 26.64], [2.67, 8.94, 38.06], [5.37, 7.35, 37.08], [3.14, 6.83, 35.54], [-3.04, 3.12, 34.7], [3.05, 6.85, 31.89], [-3.05, 3.14, 30.93], [2.63, 9.11, 29.36], [-3.48, 5.63, 28.6], [-2.73, 12.12, 38.06], [-0.03, 10.53, 37.08], [-2.25, 10.01, 35.54], [-8.44, 6.29, 34.7], [-2.18, 9.94, 32.19], [-8.46, 6.34, 31.63], [-2.81, 12.1, 30.25], [1.73, 1.76, 28.95], [-6.21, 6.82, 38.06], [-3.52, 5.24, 37.08], [-5.74, 4.71, 35.54], [-4.0, 7.35, 34.7], [-5.59, 4.57, 32.14], [-3.74, 7.38, 31.4], [-6.14, 6.86, 30.35], [-4.51, 9.48, 29.02], [-1.77, 7.88, 38.06], [0.93, 6.29, 37.08], [-1.3, 5.77, 35.54], [0.44, 8.41, 34.7], [-1.21, 5.77, 31.91], [0.46, 8.38, 31.08], [-1.79, 8.34, 29.39], [0.13, 10.86, 28.99], [-0.82, 3.65, 38.06], [1.88, 2.06, 37.08], [-0.34, 1.54, 35.54], [1.4, 4.18, 34.7], [-0.5, 1.68, 32.11], [1.33, 4.25, 31.03], [-0.82, 3.53, 29.35], [0.89, 6.34, 28.26], [3.62, 4.71, 38.06], [-4.47, 9.47, 37.08], [-6.7, 8.95, 35.54], [5.84, 5.24, 34.7], [-6.8, 9.08, 32.2], [5.6, 5.25, 31.38], [3.59, 4.33, 29.38], [5.31, 7.0, 28.57]], "relaxed_positions_A": [[3.96, 3.18, 6.83], [-5.4, 8.11, 6.74], [-3.58, 10.95, 6.74], [-4.42, 11.31, 8.07], [-4.56, 7.75, 8.07], [-3.77, 6.35, 7.93], [-5.71, 10.28, 8.27], [-3.27, 8.78, 8.27], [-3.52, 11.27, 9.44], [-5.46, 7.79, 9.44], [3.96, 3.18, 9.85], [-6.11, 6.35, 10.78], [4.61, 4.68, 11.1], [-2.8, 8.03, 11.1], [-3.74, 8.11, 12.42], [5.56, 4.6, 12.42], [-4.49, 9.53, 12.42], [-4.96, 7.03, 12.42], [6.77, 5.68, 12.42], [-2.81, 8.03, 13.77], [4.63, 4.68, 13.77], [-6.11, 6.35, 14.04], [-6.83, 9.53, 15.05], [-5.45, 7.85, 15.33], [-3.53, 11.2, 15.33], [-4.46, 11.28, 16.67], [-4.52, 7.78, 16.67], [-3.77, 6.35, 16.67], [-5.68, 10.2, 16.67], [-3.3, 8.86, 16.67], [-3.53, 11.2, 18.01], [-5.45, 7.85, 18.01], [-6.83, 9.53, 18.29], [-6.11, 6.35, 19.3], [4.63, 4.68, 19.58], [-2.81, 8.03, 19.58], [-3.74, 8.11, 20.92], [5.56, 4.6, 20.92], [-4.49, 9.53, 20.92], [-4.96, 7.03, 20.92], [6.77, 5.68, 20.92], [-2.83, 8.04, 22.26], [4.65, 4.67, 22.26], [-6.12, 6.34, 22.56], [-6.8, 9.5, 23.53], [-5.53, 7.75, 23.99], [-3.45, 11.31, 23.99], [-4.33, 11.27, 25.38], [-4.65, 7.78, 25.38], [-3.98, 6.31, 25.69], [-5.7, 10.4, 25.08], [-3.28, 8.65, 25.08], [-3.54, 10.75, 26.69], [-5.44, 8.3, 26.69], [3.86, 3.54, 26.62], [-0.72, 3.18, 6.83], [0.71, 1.76, 6.74], [2.53, 4.6, 6.74], [1.69, 4.95, 8.07], [1.56, 1.4, 8.07], [-8.45, 6.35, 7.93], [0.4, 3.93, 8.27], [2.84, 2.42, 8.27], [2.59, 4.91, 9.44], [0.65, 1.44, 9.44], [-0.72, 3.18, 9.85], [-0.0, 0.0, 10.78], [-0.07, 4.68, 11.1], [-7.48, 8.03, 11.1], [-8.42, 8.11, 12.42], [0.87, 4.6, 12.42], [1.62, 3.18, 12.42], [-9.64, 7.03, 12.42], [2.09, 5.68, 12.42], [-7.49, 8.03, 13.77], [-0.05, 4.68, 13.77], [0.0, 0.0, 14.04], [-0.72, 3.18, 15.05], [0.66, 1.5, 15.33], [2.59, 4.85, 15.33], [1.66, 4.93, 16.67], [1.59, 1.42, 16.67], [-8.45, 6.35, 16.67], [0.44, 3.85, 16.67], [2.81, 2.5, 16.67], [2.59, 4.85, 18.01], [0.66, 1.5, 18.01], [-0.72, 3.18, 18.29], [0.0, 0.0, 19.3], [-0.05, 4.68, 19.58], [-7.49, 8.03, 19.58], [-8.42, 8.11, 20.92], [0.87, 4.6, 20.92], [1.62, 3.18, 20.92], [-9.64, 7.03, 20.92], [2.09, 5.68, 20.92], [-7.47, 8.02, 22.25], [-0.1, 4.66, 22.24], [-10.79, 6.36, 22.56], [-0.73, 3.17, 23.51], [0.68, 1.49, 23.87], [2.56, 4.68, 23.67], [1.61, 4.95, 24.96], [1.57, 1.42, 25.25], [-8.45, 6.35, 25.35], [0.34, 3.94, 25.09], [2.81, 2.5, 25.2], [2.42, 4.99, 26.36], [0.68, 1.7, 26.57], [-0.76, 3.25, 26.67], [-2.15, 9.53, 6.83], [-0.72, 8.11, 6.74], [-6.83, 4.6, 6.74], [-7.67, 4.95, 8.07], [0.12, 7.75, 8.07], [0.91, 6.35, 7.93], [-1.03, 10.28, 8.27], [1.41, 8.78, 8.27], [-6.77, 4.91, 9.44], [-0.78, 7.79, 9.44], [-2.15, 9.53, 9.85], [-1.43, 6.35, 10.78], [-1.5, 11.03, 11.1], [1.88, 8.03, 11.1], [0.94, 8.11, 12.42], [-0.56, 10.95, 12.42], [0.19, 9.53, 12.42], [-0.28, 7.03, 12.42], [-7.27, 5.68, 12.42], [1.87, 8.03, 13.77], [-1.49, 11.03, 13.77], [-1.43, 6.35, 14.04], [-2.15, 9.53, 15.05], [-0.77, 7.85, 15.33], [-6.78, 4.85, 15.33], [-7.7, 4.93, 16.67], [0.16, 7.78, 16.67], [0.91, 6.35, 16.67], [-0.99, 10.2, 16.67], [1.38, 8.86, 16.67], [-6.78, 4.85, 18.01], [-0.77, 7.85, 18.01], [-2.15, 9.53, 18.29], [-1.43, 6.35, 19.3], [-1.49, 11.03, 19.58], [1.87, 8.03, 19.58], [0.94, 8.11, 20.92], [-0.56, 10.95, 20.92], [0.19, 9.53, 20.92], [-0.28, 7.03, 20.92], [-7.27, 5.68, 20.92], [1.92, 8.04, 22.24], [-1.51, 11.04, 22.25], [-1.43, 6.4, 22.53], [-2.18, 9.56, 23.53], [-0.75, 8.02, 23.67], [-6.79, 4.86, 23.87], [-7.69, 4.92, 25.25], [0.2, 7.75, 24.96], [0.9, 6.35, 24.61], [-1.0, 10.2, 25.2], [1.48, 8.76, 25.09], [-6.79, 4.64, 26.57], [-0.6, 7.72, 26.36], [-2.05, 9.16, 26.62], [2.53, 9.53, 6.83], [3.96, 8.11, 6.74], [-2.15, 4.6, 6.74], [-2.99, 4.95, 8.07], [4.81, 7.75, 8.07], [5.59, 6.35, 7.93], [-4.28, 3.93, 8.27], [-1.84, 2.42, 8.27], [-2.09, 4.91, 9.44], [3.9, 7.79, 9.44], [-5.4, 3.18, 9.85], [3.25, 6.35, 10.78], [-4.75, 4.68, 11.1], [-1.37, 1.67, 11.1], [-2.31, 1.75, 12.42], [-3.81, 4.6, 12.42], [-3.06, 3.18, 12.42], [4.4, 7.03, 12.42], [-2.59, 5.68, 12.42], [-1.38, 1.67, 13.77], [-4.74, 4.68, 13.77], [3.25, 6.35, 14.04], [-5.4, 3.18, 15.05], [3.91, 7.85, 15.33], [-2.1, 4.85, 15.33], [-3.02, 4.93, 16.67], [4.84, 7.78, 16.67], [5.59, 6.35, 16.67], [-4.24, 3.85, 16.67], [-1.87, 2.5, 16.67], [-2.1, 4.85, 18.01], [3.91, 7.85, 18.01], [-5.4, 3.18, 18.29], [3.25, 6.35, 19.3], [-4.74, 4.68, 19.58], [-1.38, 1.67, 19.58], [-2.31, 1.75, 20.92], [-3.81, 4.6, 20.92], [-3.06, 3.18, 20.92], [4.4, 7.03, 20.92], [-2.59, 5.68, 20.92], [-1.37, 1.67, 22.25], [-4.74, 4.69, 22.25], [3.25, 6.31, 22.53], [-5.38, 3.18, 23.51], [3.99, 7.63, 23.9], [-2.18, 5.08, 23.9], [-3.08, 5.01, 25.25], [4.9, 7.69, 25.24], [5.8, 6.39, 25.69], [-4.26, 3.89, 25.08], [-1.85, 2.46, 25.08], [-2.17, 4.72, 26.55], [3.99, 7.98, 26.55], [2.58, 9.45, 26.67], [2.66, 8.98, 38.16], [5.36, 7.39, 37.19], [3.13, 6.87, 35.64], [-3.06, 3.16, 34.8], [3.04, 6.86, 31.96], [-3.05, 3.16, 30.94], [2.63, 9.14, 29.36], [-3.48, 5.63, 28.62], [-2.74, 12.16, 38.16], [-0.04, 10.57, 37.19], [-2.27, 10.05, 35.64], [-8.45, 6.33, 34.8], [-2.19, 9.96, 32.26], [-8.45, 6.34, 31.68], [-2.81, 12.14, 30.28], [1.73, 1.76, 28.95], [-6.23, 6.86, 38.16], [-3.53, 5.28, 37.19], [-5.75, 4.75, 35.64], [-4.01, 7.39, 34.8], [-5.62, 4.63, 32.2], [-3.79, 7.4, 31.45], [-6.16, 6.88, 30.29], [-4.49, 9.51, 29.03], [-1.78, 7.92, 38.16], [0.91, 6.33, 37.19], [-1.31, 5.81, 35.64], [0.43, 8.45, 34.8], [-1.22, 5.8, 31.96], [0.47, 8.44, 31.06], [-1.78, 8.32, 29.39], [0.09, 10.91, 28.96], [-0.83, 3.69, 38.16], [1.87, 2.1, 37.19], [-0.35, 1.57, 35.64], [1.39, 4.22, 34.8], [-0.49, 1.68, 32.2], [1.35, 4.23, 31.06], [-0.81, 3.54, 29.36], [0.9, 6.34, 28.28], [3.61, 4.75, 38.16], [-4.48, 9.51, 37.19], [-6.71, 8.99, 35.64], [5.83, 5.27, 34.8], [-6.79, 9.06, 32.26], [5.61, 5.27, 31.44], [3.59, 4.36, 29.39], [5.31, 7.05, 28.61]], "largest_force_eV_per_A": 0.047}, "run_times": ["structure search with the learned potential PET-MAD and D3 (268 atoms): 807 s on 16 vCPUs (AMD EPYC).", "r²SCAN+rVV10 potentials and edges of a bulk crystal in our DFT code (11 atoms): 5 s on 16 vCPUs (AMD EPYC).", "HSE06 band edges of a bulk crystal in our DFT code (11 atoms): 7 s on 16 vCPUs (AMD EPYC).", "r²SCAN+rVV10 relaxation of a slab in our DFT code, 3 runs (48 to 268 atoms): 70 to 6,279 s each on 16 vCPUs (AMD EPYC).", "r²SCAN+rVV10 single point of a slab in our DFT code (268 atoms): 8,850 s on 60 vCPUs (Intel Xeon).", "r²SCAN+rVV10 relaxation of a slab in our DFT code (220 atoms): 311 s on 16 vCPUs (Intel Xeon).", "r²SCAN+rVV10 single point of a slab in our DFT code (220 atoms): 180 s on 60 vCPUs (Intel Xeon).", "r²SCAN+rVV10 single point of a slab in our DFT code (48 atoms): 201 s on 16 vCPUs (AMD EPYC)."]}